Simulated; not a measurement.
{"formula": "YMgSi2", "space_group": "I4_1/amd", "property": "orbital make-up of the electronic states", "method": {"name": "r²SCAN, with Löwdin's projections of the states", "program": "our DFT code", "known_error": "In our tests on 61 crystals, our DFT code and VASP agreed within 0.05 eV on a centre and 1 point on a share nine times in ten, but another choice of orbitals often changes a share by 10 to 60% of itself, and typically moves a centre by 0.1 eV, or by 0.3 for an early metal's d and 0.7 for a metal's p."}, "notes": ["Our DFT code projects the states on free atoms' orbitals, made orthogonal by Löwdin's method, and our own script averages over energy, so counts and shares are approximate.", "A shell's centre is the mean energy of the middle 80% of its filled states, over all its element's atoms, and its marks are the means around their 10% and 90% points. Its count includes its share of the bonds, so a formally empty shell has one too.", "Energies are from the Fermi level, and states are counted down to −17 eV. A shell may have gaps between its marks, so its centre is a mean and needn't be a level. Weight in a distant band can pull a mark far out, and the centre too.", "Densities of states are of both spins, and are converged to about 5%, except beside narrow peaks and in dips. Those at the Fermi level are averaged over about 0.1 eV, so beside a steep edge they take in its tail.", "The rest of the states lies in shells that aren't named, such as most elements' outer s, or in no orbital, as between the atoms. Most metals' empty p shells aren't projected on, so their neighbours' counts and shares take in part of that weight.", "The d shell of Y is wide enough to take in part of the neighbours' states, so its weight in the filled states and at the Fermi level can be too high."], "structure": {"origin_choice": 2, "cell": {"a": 4.166, "c": 36.408}, "sites": [["Y", "8e", 0, 0.25, 0.2967], ["Mg", "8e", 0, 0.25, 0.1249], ["Si", "8e", 0, 0.25, 0.7642], ["Si", "8e", 0, 0.25, 0.8269]], "relaxed_in": "r²SCAN", "starting_structure": "a guess, made by putting other elements into another crystal's structure, and relaxing or resizing it with learned potentials"}, "values": {"filled_shells": {"Y 4d": {"electrons_per_atom": 2.3, "centre_eV": -2.7, "lower_mark_eV": -7.9, "upper_mark_eV": -0.6}, "Si 3p": {"electrons_per_atom": 3.3, "centre_eV": -3.81, "lower_mark_eV": -7.8, "upper_mark_eV": -1.3}}, "states_at_the_fermi_level_per_eV_per_atom": 0.26, "mean_states_per_eV_per_atom_in_ranges_from_the_fermi_level": {"−1.5 to 0 eV": 0.31, "−0.3 to 0 eV": 0.2, "0 to 0.3 eV": 0.24, "0 to 1.5 eV": 0.43}, "shares_at_the_fermi_level_percent": {"Y 4d": 39, "Si 3p": 35, "the rest": 26}, "states_at_the_fermi_level_per_eV_per_atom_of_its_element": {"Y 4d": 0.4, "Si 3p": 0.19}}, "ground_state": {"method": "r²SCAN", "program": "our DFT code", "energy_above_hull_meV_per_atom": 40, "magnetic_order": "none"}, "notes_on_the_results": {"notes": ["Within 1.5 eV of the Fermi level the density of states, per eV and atom and averaged over about 0.1 eV, is highest (0.69) at +1.35 eV. Within 1.5 eV of the Fermi level it is lowest (0.19) at −0.15 eV."]}, "run_times": {"this_property": ["Our DFT code, r²SCAN single point with density of states (16 atoms, 9×9×9 k-mesh, 16×16×16 k-mesh for the density of states): 50 s on 16 vCPUs (AMD EPYC)."]}}